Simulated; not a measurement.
{"material": "P4₂/nmc Nb₄O₅(100) on Cmc2₁ Si₂N₂O(110)", "family": "metals on semiconductors and insulators", "design": {"substrate": "Si2N2O", "film": "Nb4O5", "fit": 1}, "method": "One abrupt interface between two stoichiometric slabs in vacuum, at 0 K, with the film strained to the substrate. Indices are on the axes of each space group's standard setting. Each crystal was relaxed beforehand in r²SCAN+rVV10 in VASP. The learned potential PET-MAD ranked its faces and endings, and with D3 chose the arrangement, and but for magnetic metals and some other magnets set the film's thinning and inner displacements and each slab's far face, which DFT holds as they are. r²SCAN+rVV10 in our DFT code (PAW, 480 eV, dipole correction) relaxed up to 6 Å on each side of the interface, and the same atoms of each slab alone, for up to three pairs of endings. The values are those of the pair with the highest work of separation less the cost of its two cuts, which is the potential's less what the bare slabs gain in DFT. Band edges are those of the unstrained bulk crystals in HSE06, plus any spin–orbit shift from r²SCAN in VASP, lined up by the atoms' potentials in each slab's middle, and followed to the interface along any field there.", "check_against_measurements": {"summary": "The barriers were compared with published measurements on 249 pairs, whatever face was measured and with a pair's two barriers related by its measured gap, and were 0.45 eV off for electrons and 0.53 for holes (root mean square), with the largest misses on wide gaps. Their differences between two substrates under one metal beat predicting none, though for electrons only narrowly without the gaps of over 5 eV, but those between two metals on one substrate didn't: they were 0.44 eV off against 0.38, though 70% of those measured at 0.2 eV or more had the right sign. The works were compared with those of 62 pairs, mostly from liquid drops on ceramics or glass and then raised by 28% (the median by which the solid metals' calculated surface energies exceed their liquids' measured surface tensions), and were 0.76 J/m² too high on average, most of all on nitrides, SiC and diamond, and their differences were worse than predicting none (1.04 against 0.54 J/m²). The dipole is unchecked. Where two metals' barriers were calculated to differ by 0.65 eV or more, the measured difference was typically a third of that, so a ranking of metals is the calculation's, and may not hold in real contacts. The 25 electron barriers that were calculated at 0.6 eV or less, with 1.5 eV or more for holes, were 0.5 eV too low on average. About a fifth of the library was added after this comparison: most of its magnets, ordered alloys and semimetals, every crystal of over 24 atoms, and those with Pr, Nd or a noble gas. Eleven electron barriers with those metals, seven of them Cr's, were then 0.77 eV off, or 0.43 without Cr on BN, which was 2.2 eV too low. Three more were stopped unfinished.", "properties": {"electron barrier": {"bar": "missed, with an error in a change of substrate of 0.63 eV, against a bar of 0.40 and 1.31 for predicting no change", "least_change_taken_as_resolved": "0.65 eV"}, "hole barrier": {"bar": "missed, with an error in a change of substrate of 0.80 eV, against a bar of 0.40 and 1.71 for predicting no change", "least_change_taken_as_resolved": "0.8 eV"}}, "failed": {"a barrier's change between two metals on one substrate": "an error of 0.44 eV, against a bar of 0.40 and 0.38 for predicting no change", "work of separation": "an error in a change of 1.04 J/m², against a bar of 0.45 and 0.54 for predicting no change"}}, "known_limit": "Against measurements of liquid metals on crystals with a gap, this method's works of separation did worse than predicting no change. They are those of ideal, clean faces, and can be many times the measured ones, above all on diamond, SiC and nitrides.", "warnings": ["Nothing tests how far the two crystals would react in time, or whether this interface could be grown. Other faces, endings or oxygen contents can give very different values."], "caution": "Some of these results are doubtful; see the notes after them.", "substrate": {"formula": "Si2N2O", "space_group": "Cmc2_1", "lattice_lengths_A": [8.874, 5.489, 4.849], "face": "(110)", "cells_in_the_ending": 1, "outer_planes_before_relaxing": "SiN, O at 0.6 Å, N at 1.2 Å, Si₂ at 1.6 Å", "on_the_relaxed_bare_face": "each element's outermost atom lies at a depth of 0.0 Å for N, 0.4 Å for Si and 0.5 Å for O", "hse06_gap_eV": 6.65, "r2scan_rvv10_gap_without_spin_orbit_coupling_eV": 5.54, "spin_orbit_coupling_included": false, "bare_ionisation_energy_eV": 7.82, "bare_electron_affinity_eV": 1.17}, "film": {"formula": "Nb4O5", "space_group": "P4_2/nmc", "lattice_lengths_A": [6.645, 6.645, 4.8], "face": "(100)", "cells_in_the_ending": 1, "outer_planes_before_relaxing": "Nb₂O, NbO₂ at 1.4 Å, NbO₂ at 1.9 Å", "on_the_relaxed_bare_face": "each element's outermost atom lies at a depth of 0.0 Å for O and 1.3 Å for Nb", "note": "The lattice lengths are the unstrained crystal's, and the bare levels the strained film's.", "bare_work_function_eV": 4.32}, "fit": "3 cells of Nb₄O₅(100) on 4 of Si₂N₂O(110), with [001] along [001], in 101.2 Å² and 268 atoms; the film is strained by +4.7% and +1.0% in the plane and −2.2% along its normal", "values": {"electron_barrier_eV": 3.46, "hole_barrier_eV": 3.19, "work_of_separation_J_per_m2": 2.94, "shortest_distance_across_A": 1.63, "interface_dipole_eV": -0.31}, "standard_errors": {}, "definitions": {"electron_barrier_eV": "The substrate's conduction edge less the Fermi level.", "hole_barrier_eV": "The Fermi level less the substrate's valence edge.", "work_of_separation_J_per_m2": "The energy to part the interface into two relaxed slabs, with the film still strained.", "shortest_distance_across_A": "The shortest distance between an atom of the substrate and one of the film.", "interface_dipole_eV": "How far joining raises the film's levels against the substrate's, from where a common vacuum level puts them."}, "search": ["the learned potential PET-MAD, with D3's dispersion, relaxed 48 placings of 3 pairs of endings, and has a work of separation of 2.92 J/m² for this one", "Si₂N₂O ends, before relaxing and in one cell of its face, in SiN, O at 0.6 Å, N at 1.2 Å, Si₂ at 1.6 Å", "Nb₄O₅ ends, before relaxing and in one cell of its face, in Nb₂O, NbO₂ at 1.4 Å, NbO₂ at 1.9 Å"], "other_endings": ["in the same DFT with Nb₄O₅ ending in NbO₂, NbO₂ at 0.6 Å, Nb₂O at 2.0 Å, which ranks 0.73 J/m² behind: electron barrier 3.88 eV, hole barrier 2.77 eV, dipole −0.94 eV and work of separation 2.31 J/m², with a bare work function of 4.12 eV for Nb₄O₅ and O–Si nearest across (its joined cell's furthest atom, of O, moved 0.66 Å)", "in the same DFT with Nb₄O₅ ending in NbO₂, Nb₂O at 1.4 Å, NbO₂ at 2.8 Å, which ranks 0.90 J/m² behind: electron barrier 3.87 eV, hole barrier 2.78 eV, dipole −1.10 eV and work of separation 2.10 J/m², with a bare work function of 3.95 eV for Nb₄O₅ and O–Si nearest across (its joined cell's furthest atom, of O, moved 0.88 Å)"], "bonding": "shortest distance across 1.63 Å (O–Si, the film's atom first); contacts within 1.17 times their covalent radii and 0.7 Å of both atoms' shortest: O–Si 1.0 per nm² at 1.63 Å, Nb–N 4.9 per nm² at 2.01–2.36 Å, Nb–Si 3.0 per nm² at 2.54–3.15 Å, Nb–O 2.0 per nm² at 2.63–2.69 Å", "structure": {"cell_A": [[4.849, 0.0, 0.0], [0.0, 20.87, 0.0], [0.0, 0.0, 43.2]], "symbols": "N Si O N Si Si N O Si N N Si O N Si Si N O Si N N Si O N Si Si N O Si N N Si O N Si Si N O Si N N Si O N Si Si N O Si N N Si O N Si Si N O Si N N Si O N Si Si N O Si N N Si O N Si Si N O Si N N Si O N Si Si N O Si N N Si O N Si Si N O Si N N Si O N Si Si N O Si N N Si O N Si Si N O Si N N Si O N Si Si N O Si N N Si O N Si Si N O Si N N Si O N Si Si N O Si N N Si O N Si Si N O Si N Nb O O O O Nb Nb Nb O Nb O O O O Nb Nb Nb O Nb O O O O Nb Nb Nb O Nb O O O O Nb Nb Nb O Nb O O O O Nb Nb Nb O Nb O O O O Nb Nb Nb O Nb O O O O Nb Nb Nb O Nb O O O O Nb Nb Nb O Nb O O O O Nb Nb Nb O Nb O O O O Nb Nb Nb O Nb O O O O Nb Nb Nb O Nb O O O O Nb Nb Nb O", "substrate_atoms": 160, "positions_from_the_learned_potential_A": [[0.73, 2.26, 6.57], [2.23, 2.62, 6.99], [2.81, 4.1, 7.1], [3.18, 1.46, 7.73], [0.03, 1.68, 7.97], [2.43, 5.22, 8.25], [0.75, 0.19, 8.54], [0.22, 2.77, 9.21], [4.85, 4.31, 9.66], [3.17, 4.71, 9.72], [0.75, 4.51, 11.2], [2.42, 4.88, 11.26], [2.68, 1.17, 11.79], [3.17, 3.77, 12.35], [4.85, 4.01, 12.67], [2.42, 2.33, 12.9], [0.75, 2.56, 13.22], [0.25, 5.16, 13.78], [4.85, 1.45, 14.32], [3.17, 1.84, 14.38], [0.75, 1.61, 15.86], [2.42, 1.99, 15.92], [2.68, 3.5, 16.46], [3.17, 0.89, 17.02], [4.85, 1.12, 17.33], [2.42, 4.66, 17.57], [0.75, 4.89, 17.89], [0.25, 2.27, 18.45], [4.85, 3.79, 18.97], [3.17, 4.18, 19.05], [0.74, 4.05, 20.51], [2.42, 4.39, 20.57], [2.61, 0.68, 20.96], [3.17, 3.3, 21.69], [4.85, 3.52, 21.97], [2.41, 1.79, 22.13], [0.74, 2.08, 22.44], [0.32, 4.63, 23.2], [4.83, 1.06, 23.65], [3.15, 1.23, 23.54], [0.73, 7.48, 6.57], [2.23, 7.84, 6.99], [2.81, 9.32, 7.1], [3.18, 6.68, 7.73], [0.03, 6.9, 7.97], [2.43, 10.44, 8.25], [0.75, 5.41, 8.54], [0.22, 7.99, 9.21], [4.85, 9.53, 9.66], [3.17, 9.93, 9.72], [0.75, 9.72, 11.2], [2.42, 10.1, 11.26], [2.68, 6.39, 11.79], [3.17, 8.99, 12.35], [4.85, 9.22, 12.67], [2.42, 7.55, 12.9], [0.75, 7.78, 13.22], [0.25, 10.38, 13.78], [4.85, 6.67, 14.32], [3.17, 7.06, 14.38], [0.75, 6.82, 15.86], [2.42, 7.21, 15.92], [2.68, 8.72, 16.46], [3.17, 6.1, 17.02], [4.85, 6.34, 17.33], [2.42, 9.88, 17.57], [0.75, 10.11, 17.89], [0.25, 7.49, 18.45], [4.84, 9.0, 18.95], [3.18, 9.39, 19.04], [0.77, 9.13, 20.45], [2.42, 9.6, 20.56], [2.7, 5.89, 21.12], [3.18, 8.5, 21.67], [0.01, 8.68, 21.9], [2.45, 7.04, 22.24], [0.77, 7.28, 22.56], [0.4, 9.86, 22.91], [4.8, 6.21, 23.62], [3.17, 6.62, 23.75], [0.73, 12.69, 6.57], [2.23, 13.06, 6.99], [2.81, 14.54, 7.1], [3.18, 11.9, 7.73], [0.03, 12.12, 7.97], [2.43, 15.66, 8.25], [0.75, 10.62, 8.54], [0.22, 13.2, 9.21], [4.85, 14.75, 9.66], [3.17, 15.14, 9.72], [0.75, 14.94, 11.2], [2.42, 15.31, 11.26], [2.68, 11.61, 11.79], [3.17, 14.21, 12.35], [4.85, 14.44, 12.67], [2.42, 12.76, 12.9], [0.75, 12.99, 13.22], [0.25, 15.59, 13.78], [4.85, 11.89, 14.32], [3.17, 12.28, 14.38], [0.75, 12.04, 15.86], [2.42, 12.43, 15.92], [2.68, 13.94, 16.46], [3.17, 11.32, 17.02], [4.85, 11.55, 17.33], [2.42, 15.09, 17.57], [0.75, 15.32, 17.89], [0.25, 12.71, 18.45], [0.0, 14.22, 19.0], [3.17, 14.61, 19.07], [0.74, 14.38, 20.56], [2.41, 14.79, 20.61], [2.6, 11.15, 21.01], [3.17, 13.76, 21.8], [0.03, 13.91, 22.07], [2.41, 12.23, 22.23], [0.74, 12.46, 22.6], [0.44, 15.12, 23.19], [0.02, 11.25, 23.7], [3.19, 11.59, 23.6], [0.73, 17.91, 6.57], [2.23, 18.27, 6.99], [2.81, 19.76, 7.1], [3.18, 17.11, 7.73], [0.03, 17.34, 7.97], [2.43, 0.01, 8.25], [0.75, 15.84, 8.54], [0.22, 18.42, 9.21], [4.85, 19.97, 9.66], [3.17, 20.36, 9.72], [0.75, 20.16, 11.2], [2.42, 20.53, 11.26], [2.68, 16.83, 11.79], [3.17, 19.43, 12.35], [4.85, 19.66, 12.67], [2.42, 17.98, 12.9], [0.75, 18.21, 13.22], [0.25, 20.81, 13.78], [4.85, 17.11, 14.32], [3.17, 17.49, 14.38], [0.75, 17.26, 15.86], [2.42, 17.64, 15.92], [2.68, 19.16, 16.46], [3.17, 16.54, 17.02], [4.85, 16.77, 17.33], [2.42, 20.31, 17.57], [0.75, 20.54, 17.89], [0.25, 17.92, 18.45], [4.85, 19.43, 18.99], [3.17, 19.79, 19.05], [0.75, 19.52, 20.54], [2.41, 19.97, 20.59], [2.52, 16.36, 21.06], [3.16, 18.91, 21.76], [4.84, 19.19, 22.06], [2.38, 17.44, 22.25], [0.77, 17.83, 22.86], [0.27, 20.44, 23.02], [4.77, 16.6, 23.86], [3.05, 16.82, 23.72], [4.67, 16.64, 36.3], [3.75, 18.49, 36.63], [3.75, 14.79, 36.63], [1.21, 18.06, 36.23], [1.21, 15.21, 36.23], [0.14, 20.12, 36.12], [2.59, 14.55, 34.94], [2.59, 18.73, 34.94], [3.47, 16.64, 34.82], [0.16, 20.12, 33.53], [1.18, 18.17, 33.47], [1.18, 15.12, 33.47], [3.63, 18.59, 33.06], [3.63, 14.68, 33.05], [4.67, 16.64, 32.94], [2.21, 15.23, 31.64], [2.21, 18.05, 31.64], [1.29, 20.12, 31.64], [4.66, 16.64, 30.28], [3.66, 18.61, 30.25], [3.66, 14.67, 30.25], [1.2, 18.16, 29.79], [1.2, 15.13, 29.78], [0.19, 20.11, 29.77], [2.66, 14.57, 28.38], [2.65, 18.7, 28.38], [3.64, 16.63, 28.36], [0.15, 20.1, 27.02], [1.14, 18.11, 27.11], [1.18, 15.15, 27.08], [3.6, 18.57, 26.41], [3.61, 14.69, 26.42], [4.7, 16.62, 26.48], [2.0, 15.15, 25.12], [1.97, 18.12, 25.17], [1.35, 19.93, 25.31], [4.67, 9.68, 36.3], [3.75, 11.54, 36.63], [3.75, 7.83, 36.63], [1.21, 11.11, 36.23], [1.21, 8.25, 36.23], [0.14, 13.16, 36.12], [2.59, 7.59, 34.94], [2.59, 11.77, 34.94], [3.47, 9.68, 34.82], [0.16, 13.16, 33.53], [1.18, 11.21, 33.47], [1.18, 8.16, 33.47], [3.63, 11.64, 33.06], [3.63, 7.73, 33.05], [4.67, 9.68, 32.94], [2.21, 8.28, 31.64], [2.21, 11.09, 31.64], [1.29, 13.16, 31.64], [4.66, 9.68, 30.28], [3.66, 11.66, 30.25], [3.66, 7.71, 30.25], [1.19, 11.2, 29.79], [1.2, 8.16, 29.79], [0.21, 13.17, 29.76], [2.63, 7.58, 28.4], [2.64, 11.79, 28.41], [3.71, 9.67, 28.34], [0.19, 13.18, 27.0], [1.17, 11.21, 27.03], [1.13, 8.09, 27.02], [3.64, 11.68, 26.55], [3.66, 7.79, 26.5], [4.62, 9.74, 26.46], [2.19, 8.03, 25.26], [2.26, 10.87, 25.24], [1.33, 13.35, 25.29], [4.67, 2.73, 36.3], [3.75, 4.58, 36.63], [3.75, 0.87, 36.63], [1.21, 4.15, 36.23], [1.21, 1.3, 36.23], [0.14, 6.21, 36.12], [2.59, 0.64, 34.94], [2.59, 4.81, 34.94], [3.47, 2.72, 34.82], [0.16, 6.21, 33.53], [1.18, 4.25, 33.47], [1.18, 1.2, 33.47], [3.63, 4.68, 33.06], [3.63, 0.77, 33.05], [4.67, 2.73, 32.94], [2.21, 1.32, 31.64], [2.21, 4.13, 31.64], [1.29, 6.2, 31.64], [4.66, 2.73, 30.28], [3.66, 4.7, 30.25], [3.66, 0.75, 30.25], [1.2, 4.25, 29.8], [1.19, 1.2, 29.8], [0.17, 6.2, 29.8], [2.62, 0.62, 28.39], [2.62, 4.82, 28.4], [3.68, 2.75, 28.35], [0.09, 6.19, 27.13], [1.05, 4.28, 27.08], [1.08, 1.18, 27.08], [3.57, 4.64, 26.42], [3.58, 0.75, 26.51], [4.55, 2.68, 26.46], [2.1, 1.54, 25.24], [1.98, 4.21, 25.27], [0.76, 6.29, 25.04]], "relaxed_positions_A": [[0.73, 2.26, 6.57], [2.23, 2.62, 6.99], [2.81, 4.1, 7.1], [3.18, 1.46, 7.73], [0.03, 1.68, 7.97], [2.43, 5.22, 8.25], [0.75, 0.19, 8.54], [0.22, 2.77, 9.21], [4.85, 4.31, 9.66], [3.17, 4.71, 9.72], [0.75, 4.51, 11.2], [2.42, 4.88, 11.26], [2.68, 1.17, 11.79], [3.17, 3.77, 12.35], [4.85, 4.01, 12.67], [2.42, 2.33, 12.9], [0.75, 2.56, 13.22], [0.25, 5.16, 13.78], [4.85, 1.45, 14.32], [3.17, 1.84, 14.38], [0.75, 1.61, 15.86], [2.42, 1.99, 15.92], [2.68, 3.5, 16.46], [3.17, 0.89, 17.02], [4.85, 1.12, 17.33], [2.42, 4.66, 17.57], [0.75, 4.89, 17.89], [0.25, 2.27, 18.45], [4.86, 3.79, 18.99], [3.18, 4.18, 19.05], [0.76, 4.05, 20.53], [2.45, 4.4, 20.59], [2.62, 0.68, 20.97], [3.2, 3.32, 21.71], [4.88, 3.54, 22.01], [2.45, 1.8, 22.14], [0.78, 2.08, 22.46], [0.35, 4.64, 23.25], [4.89, 1.02, 23.66], [3.2, 1.22, 23.55], [0.73, 7.48, 6.57], [2.23, 7.84, 6.99], [2.81, 9.32, 7.1], [3.18, 6.68, 7.73], [0.03, 6.9, 7.97], [2.43, 10.44, 8.25], [0.75, 5.41, 8.54], [0.22, 7.99, 9.21], [4.85, 9.53, 9.66], [3.17, 9.93, 9.72], [0.75, 9.72, 11.2], [2.42, 10.1, 11.26], [2.68, 6.39, 11.79], [3.17, 8.99, 12.35], [4.85, 9.22, 12.67], [2.42, 7.55, 12.9], [0.75, 7.78, 13.22], [0.25, 10.38, 13.78], [4.85, 6.67, 14.32], [3.17, 7.06, 14.38], [0.75, 6.82, 15.86], [2.42, 7.21, 15.92], [2.68, 8.72, 16.46], [3.17, 6.1, 17.02], [4.85, 6.34, 17.33], [2.42, 9.88, 17.57], [0.75, 10.11, 17.89], [0.25, 7.49, 18.45], [4.85, 9.0, 18.95], [3.18, 9.4, 19.03], [0.78, 9.17, 20.45], [2.42, 9.63, 20.55], [2.77, 5.9, 21.11], [3.19, 8.54, 21.66], [0.03, 8.68, 21.9], [2.48, 7.06, 22.23], [0.78, 7.24, 22.46], [0.47, 9.81, 22.96], [4.83, 6.25, 23.62], [3.21, 6.7, 23.74], [0.73, 12.69, 6.57], [2.23, 13.06, 6.99], [2.81, 14.54, 7.1], [3.18, 11.9, 7.73], [0.03, 12.12, 7.97], [2.43, 15.66, 8.25], [0.75, 10.62, 8.54], [0.22, 13.2, 9.21], [4.85, 14.75, 9.66], [3.17, 15.14, 9.72], [0.75, 14.94, 11.2], [2.42, 15.31, 11.26], [2.68, 11.61, 11.79], [3.17, 14.21, 12.35], [4.85, 14.44, 12.67], [2.42, 12.76, 12.9], [0.75, 12.99, 13.22], [0.25, 15.59, 13.78], [4.85, 11.89, 14.32], [3.17, 12.28, 14.38], [0.75, 12.04, 15.86], [2.42, 12.43, 15.92], [2.68, 13.94, 16.46], [3.17, 11.32, 17.02], [4.85, 11.55, 17.33], [2.42, 15.09, 17.57], [0.75, 15.32, 17.89], [0.25, 12.71, 18.45], [-0.0, 14.21, 19.0], [3.17, 14.6, 19.07], [0.73, 14.35, 20.56], [2.4, 14.79, 20.61], [2.59, 11.19, 20.97], [3.15, 13.77, 21.8], [0.01, 13.92, 22.09], [2.4, 12.24, 22.22], [0.73, 12.45, 22.63], [0.36, 15.11, 23.21], [0.01, 11.2, 23.69], [3.19, 11.55, 23.56], [0.73, 17.91, 6.57], [2.23, 18.27, 6.99], [2.81, 19.76, 7.1], [3.18, 17.11, 7.73], [0.03, 17.34, 7.97], [2.43, 0.01, 8.25], [0.75, 15.84, 8.54], [0.22, 18.42, 9.21], [4.85, 19.97, 9.66], [3.17, 20.36, 9.72], [0.75, 20.16, 11.2], [2.42, 20.53, 11.26], [2.68, 16.83, 11.79], [3.17, 19.43, 12.35], [4.85, 19.66, 12.67], [2.42, 17.98, 12.9], [0.75, 18.21, 13.22], [0.25, 20.81, 13.78], [4.85, 17.11, 14.32], [3.17, 17.49, 14.38], [0.75, 17.26, 15.86], [2.42, 17.64, 15.92], [2.68, 19.16, 16.46], [3.17, 16.54, 17.02], [4.85, 16.77, 17.33], [2.42, 20.31, 17.57], [0.75, 20.54, 17.89], [0.25, 17.92, 18.45], [4.83, 19.43, 18.99], [3.15, 19.79, 19.05], [0.72, 19.54, 20.55], [2.38, 19.98, 20.59], [2.51, 16.37, 21.02], [3.11, 18.91, 21.77], [4.79, 19.16, 22.06], [2.29, 17.42, 22.23], [0.68, 17.76, 22.78], [0.27, 20.38, 23.05], [4.7, 16.59, 23.92], [2.97, 16.79, 23.68], [4.77, 16.66, 36.33], [3.85, 18.51, 36.66], [3.85, 14.8, 36.66], [1.3, 18.08, 36.26], [1.31, 15.23, 36.26], [0.24, 20.14, 36.15], [2.68, 14.57, 34.97], [2.68, 18.75, 34.97], [3.57, 16.66, 34.84], [0.25, 20.14, 33.56], [1.28, 18.18, 33.5], [1.28, 15.13, 33.5], [3.73, 18.61, 33.09], [3.73, 14.7, 33.08], [4.77, 16.66, 32.97], [2.3, 15.25, 31.67], [2.3, 18.06, 31.67], [1.38, 20.14, 31.67], [4.75, 16.66, 30.31], [3.75, 18.63, 30.28], [3.75, 14.68, 30.28], [1.3, 18.17, 29.81], [1.3, 15.15, 29.8], [0.28, 20.13, 29.77], [2.77, 14.59, 28.42], [2.76, 18.7, 28.42], [3.67, 16.66, 28.37], [0.24, 20.11, 27.07], [1.26, 18.13, 27.12], [1.31, 15.16, 27.07], [3.71, 18.61, 26.49], [3.75, 14.67, 26.49], [4.79, 16.63, 26.45], [2.19, 15.15, 25.18], [2.14, 18.15, 25.23], [1.58, 19.98, 25.35], [4.77, 9.7, 36.33], [3.85, 11.55, 36.66], [3.85, 7.85, 36.66], [1.3, 11.12, 36.26], [1.31, 8.27, 36.26], [0.24, 13.18, 36.15], [2.68, 7.61, 34.97], [2.68, 11.79, 34.97], [3.57, 9.7, 34.84], [0.25, 13.18, 33.56], [1.28, 11.23, 33.5], [1.28, 8.18, 33.5], [3.73, 11.66, 33.09], [3.73, 7.75, 33.08], [4.77, 9.7, 32.97], [2.3, 8.29, 31.67], [2.3, 11.11, 31.67], [1.38, 13.18, 31.67], [4.75, 9.7, 30.31], [3.75, 11.67, 30.28], [3.75, 7.73, 30.28], [1.29, 11.22, 29.81], [1.29, 8.17, 29.81], [0.3, 13.19, 29.77], [2.69, 7.6, 28.41], [2.72, 11.81, 28.44], [3.74, 9.72, 28.36], [0.31, 13.2, 27.04], [1.26, 11.22, 27.05], [1.18, 8.14, 27.06], [3.73, 11.71, 26.57], [3.76, 7.81, 26.49], [4.67, 9.79, 26.5], [2.28, 8.03, 25.33], [2.36, 10.92, 25.28], [1.6, 13.31, 25.34], [4.77, 2.74, 36.33], [3.85, 4.6, 36.66], [3.85, 0.89, 36.66], [1.3, 4.17, 36.26], [1.31, 1.31, 36.26], [0.24, 6.22, 36.15], [2.68, 0.65, 34.97], [2.68, 4.83, 34.97], [3.57, 2.74, 34.84], [0.25, 6.22, 33.56], [1.28, 4.27, 33.5], [1.28, 1.22, 33.5], [3.73, 4.7, 33.09], [3.73, 0.79, 33.08], [4.77, 2.74, 32.97], [2.3, 1.34, 31.67], [2.3, 4.15, 31.67], [1.38, 6.22, 31.67], [4.75, 2.74, 30.31], [3.75, 4.72, 30.28], [3.75, 0.77, 30.28], [1.29, 4.27, 29.82], [1.28, 1.22, 29.82], [0.26, 6.22, 29.81], [2.71, 0.64, 28.43], [2.69, 4.83, 28.4], [3.67, 2.76, 28.38], [0.15, 6.18, 27.14], [1.12, 4.28, 27.13], [1.18, 1.19, 27.11], [3.58, 4.67, 26.47], [3.7, 0.77, 26.53], [4.64, 2.73, 26.51], [2.19, 1.41, 25.28], [1.94, 4.03, 25.25], [0.8, 6.45, 25.02]], "largest_force_eV_per_A": 0.044}, "notes_on_the_results": {"warnings": ["Alone, the slab of Nb₄O₅ has rearranged, moving an atom of O by 2.0 Å. Its bare levels are that slab's, and the work is measured against it."]}, "run_times": ["structure search with the learned potential PET-MAD and D3 (268 atoms): 789 s on 16 vCPUs (AMD EPYC).", "r²SCAN+rVV10 potentials and edges of a bulk crystal in our DFT code (10 atoms): 12 s on 16 vCPUs (AMD EPYC).", "HSE06 band edges of a bulk crystal in our DFT code (10 atoms): 7 s on 16 vCPUs (AMD EPYC).", "r²SCAN+rVV10 relaxation of a slab in our DFT code, 10 runs (108 to 268 atoms): 128 to 3,859 s each on 16 vCPUs (AMD EPYC, Intel Xeon).", "r²SCAN+rVV10 single point of a slab in our DFT code, 3 runs (268 atoms): 299 to 597 s each on 60 vCPUs (AMD EPYC, Intel Xeon).", "r²SCAN+rVV10 single point of a slab in our DFT code, 4 runs (108 to 160 atoms): 106 to 215 s each on 16 vCPUs (AMD EPYC, Intel Xeon)."]}